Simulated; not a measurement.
{"property": "local vibrational modes of a defect", "host": "α-quartz SiO₂", "formula": "SiO2", "defect": "N on a site of O", "symbol": "N_O", "charge": "0", "space_group_of_the_host": "P3_221", "series": ["Local modes of an atom on a site of O in α-quartz SiO₂", "Local modes of N_O in α-quartz SiO₂, by charge", "Local modes of N_O(0) across hosts"], "method": "Every value is calculated by DFT, and not measured, in the plane-wave PAW program VASP 6.6.1, and is in the meta-GGA r²SCAN unless it's under another method's name. The cell has 72 sites, on the lattice of r²SCAN in our DFT code, with one mean-value k-point, a cutoff of 500 eV and the PAW files N_GW_new, O_GW_new and Si. Each run began with a rough one in PBEsol. The form and spin that it starts from were the lowest at this charge in HSE06, in a search of many sites, shapes and spins in our DFT code, on an earlier build, in which this charge is stable for some Fermi levels. That leaves out states whose carrier spreads into the host's bands. Such a search misses a lower form in about 4% of cases. r²SCAN relaxed that start, and moved the light atom (N#1) by ±0.02 Å along three axes. The other force constants began as the perfect supercell's in r²SCAN, with guessed springs for new bonds. Those that a local mode needs were then calculated, by further moves along it, until at least 95% of it lay along calculated moves. That analysis is by our own code. To compare methods, the screened hybrid HSE06 and the GGAs PBEsol and RPBE were each set to relax the defect in that cell, and to move one light atom there along its stiffest axis. All keep that one lattice. Each method's own would change its values. There is no dispersion term, spin–orbit coupling, temperature or zero-point expansion of the lattice.", "lab_check": "For modes of heavier atoms, r²SCAN passed a check against 45 measured lines in semiconductors, with none in an oxide. It found no mode for one. Its harmonic values of the rest were 2.0% off on average and 9% at worst, and its changes between defects in one host were 8% off, with the right sign in 269 of the 270 that were over 3%. HSE06 was about 2% off, and PBEsol and RPBE 3 to 4% too low. Over both H and heavier atoms, 45 isotope shifts were 4.6% off. Most of the measured lines were read in abstracts, reviews and tables, and no mode in a gap of the host's bands was among them.", "known_error": "In 95 defects in oxides, nitrides and other crystals with wide gaps, a cell of about twice this size changed local modes by 0.5% on average and 2.6% at most, but for one that relaxed otherwise. A 2×2×2 k-mesh changed those of about 120 defects by 0.2% on average and 3% at most. Harder PAW files at 950 eV changed 115 defects' modes by 0.5% on average and 7% at most. Moving every atom changed three defects' by at most 0.2%. A mode near a band's edge can count as local in one cell and not in another, and one can be missed if it's weakly localised, above all in a gap, or if it lies mostly on a displaced neighbour. Under 1,000 cm⁻¹ HSE06's values, which come from its forces, are now and then rough. ", "definitions": "A local mode here lies outside the perfect crystal's phonon bands (over 1% above their top, or in a gap and 2.5% clear of them), and has at least 30% of its kinetic energy on the light atoms and their neighbours. The defect's other atoms may have modes of their own, which are given apart, and only where they were calculated and lie over 2% above the bands. The point group is that of the atoms within about 3 Å of the defect, to 0.05 Å. Modes that it makes degenerate are given as one, at their mean, since the cell's shape and its k-points can split them, and can lower the point group too. Wavenumbers are harmonic unless they're called anharmonic, and are for each element's commonest isotope. Whether a mode shows in infrared absorption or Raman scattering isn't calculated. A light atom's force constants and own wavenumbers are with every other atom held, along its three principal axes, and aren't lines of a spectrum. Its quartiles are those of the wavenumbers among which its kinetic energy along that axis is shared once all atoms move. Inside the host's bands these are rough, since they rest mostly on the perfect crystal's force constants, and are no sharp lines. A small v is a vacancy.", "structure_in_r²SCAN": {"shape": "One N lies on a 2-fold site of O, with 2 Si at 1.70 to 1.71 Å.", "point_group": "C1", "atoms_Å": {"N#1": "0.000 0.000 0.000", "Si#2": "0.511 -1.510 0.600", "Si#3": "-1.034 0.543 -1.242"}, "largest_force_left_eV/Å": 0.007}, "electrons_in_r²SCAN": {"net_spin_μB": 1, "moments_in_the_atoms'_spheres_μB": {"N#1": 0.61}, "least_gap_within_one_spin_at_the_k_point_eV": 1.83, "energies_of_other_net_spins_above_it_unrelaxed_eV": {"3 μB": 6.78}}, "top_of_the_host's_phonon_bands_in_r²SCAN": "1226 cm⁻¹, from the force constants of a perfect cell of 144 sites. Those lack the long-range field of the longest longitudinal optical waves, which may lie higher, or in a gap. Without that field a gap among the optical bands can also close, and a mode in it then isn't listed.", "local_modes": "In r²SCAN none was found about N#1, whose motion is shared among the host's own modes, or only weakly localised.", "light_atoms_in_r²SCAN": [{"atom": "N#1", "neighbours_Å": {"Si#2": 1.703, "Si#3": 1.705}, "angle_between_them_°": 136, "principal_axes": [{"axis": "-0.50 0.65 -0.57", "force_constant_eV/Å²": 48.8, "own_wavenumber_cm⁻¹": 974, "quartiles_cm⁻¹": [1060, 1060, 1070]}, {"axis": "0.41 0.76 0.50", "force_constant_eV/Å²": 10.4, "own_wavenumber_cm⁻¹": 450, "quartiles_cm⁻¹": [300, 420, 480]}, {"axis": "0.76 0.02 -0.65", "force_constant_eV/Å²": 5.57, "own_wavenumber_cm⁻¹": 329, "quartiles_cm⁻¹": [190, 320, 400]}]}], "own_wavenumber_of_N#1_along_its_stiffest_axis": {"by_method_cm⁻¹": {"r²SCAN": 974, "HSE06": 981, "PBEsol": 953, "RPBE": 943}, "methods'_range_as_%_of_their_mean": 4.0}, "bonds_by_method_Å": {"mean from N#1 to Si#2 and Si#3": {"r²SCAN": 1.704, "HSE06": 1.704, "PBEsol": 1.706, "RPBE": 1.713}}, "host_crystal": {"primitive_cell_Å": ["4.9192 0.0000 0.0000", "-2.4596 4.2602 0.0000", "0.0000 0.0000 5.4160"], "supercell_matrices": {"72 sites": [[-1, -2, -1], [1, 2, -1], [2, 0, -1]]}}, "run_times": ["r²SCAN relaxation, force constants and local modes, in VASP, in the small cell (72 atoms): 1,772 s on 16 vCPUs (AMD EPYC).", "HSE06 relaxation and displacements, in VASP, in the small cell (72 atoms): 1,044 s on 32 vCPUs (AMD EPYC).", "PBEsol relaxation and displacements, in VASP, in the small cell (72 atoms): 417 s on 16 vCPUs (AMD EPYC).", "RPBE relaxation and displacements, in VASP, in the small cell (72 atoms): 388 s on 16 vCPUs (Intel Xeon).", "r²SCAN single point at another spin, in VASP, in the small cell (72 atoms): 133 s on 16 vCPUs (AMD EPYC)."]}